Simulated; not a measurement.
{"material": "Fm-3m Rb₂PtCl₆(110) on F-43m AlP(110)", "family": "junctions of semiconductors and insulators", "design": {"substrate": "AlP", "film": "Rb2PtCl6", "fit": 1}, "method": "One abrupt interface between two stoichiometric slabs in vacuum, at 0 K, with the film strained to the substrate. Indices are on the axes of each space group's standard setting. Each crystal was relaxed beforehand in r²SCAN+rVV10 in VASP. The learned potential PET-MAD ranked its faces and endings, and with D3 chose the arrangement, and but for magnetic metals and some other magnets set the film's thinning and inner displacements and each slab's far face, which DFT holds as they are. r²SCAN+rVV10 in our DFT code (PAW, 480 eV, dipole correction) relaxed up to 6 Å on each side of the interface, and the same atoms of each slab alone, for up to three pairs of endings. The values are those of the pair with the highest work of separation less the cost of its two cuts, which is the potential's less what the bare slabs gain in DFT. Band edges are those of the unstrained bulk crystals in HSE06, plus any spin–orbit shift from r²SCAN in VASP, lined up by the atoms' potentials in each slab's middle, and followed to the interface along any field there.", "check_against_measurements": {"summary": "The valence offsets were compared with published measurements on 103 pairs, whatever face was measured, and the conduction offsets on 40, many of them derived from measured gaps. They were 0.91 and 0.93 eV off (root mean square). Half of the valence offsets were within 0.38 eV, but 19 missed by over 1 eV, and the worst by 3.9 eV. Sorted afterwards, those with a face that is said to be made neutral by a partly filled plane, or with a warning of a field, did no better than predicting no change, and those with a gap of over 6 eV were about 1.2 eV off. The work and the dipole are unchecked. About a fifth of the library was added after this comparison: most of its magnets, ordered alloys and semimetals, every crystal of over 24 atoms, and those with Pr, Nd or a noble gas.", "properties": {"valence offset": {"bar": "missed, with a mean error in a change of 0.92 eV, against a bar of 0.35 and 1.76 for predicting no change", "least_change_taken_as_resolved": "0.95 eV"}, "conduction offset": {"bar": "missed, with a mean error in a change of 0.70 eV, against a bar of 0.35 and 1.42 for predicting no change", "least_change_taken_as_resolved": "0.95 eV"}}}, "known_limit": "Our DFT code often warns that a k-mesh, which is shifted off Γ, lacks the crystal's symmetry. For 107 bulk crystals with that warning, the HSE06 gaps were within 0.1 eV of VASP's. Its effect on the slabs is untested.", "warnings": ["Nothing tests how far the two crystals would react in time, or whether this interface could be grown. Other faces, endings or oxygen contents can give very different values."], "caution": "Some of these results are doubtful; see the notes after them.", "substrate": {"formula": "AlP", "space_group": "F-43m", "lattice_lengths_A": [5.464, 5.464, 5.464], "face": "(110)", "cells_in_the_ending": 1, "outer_planes_before_relaxing": "AlP, AlP at 1.9 Å", "on_the_relaxed_bare_face": "each element's outermost atom lies at a depth of 0.0 Å for P and 0.6 Å for Al", "hse06_gap_eV": 2.27, "r2scan_rvv10_gap_without_spin_orbit_coupling_eV": 1.86, "spin_orbit_coupling_included": false, "bare_ionisation_energy_eV": 6.29, "bare_electron_affinity_eV": 4.02}, "film": {"formula": "Rb2PtCl6", "space_group": "Fm-3m", "lattice_lengths_A": [9.836, 9.836, 9.836], "face": "(110)", "cells_in_the_ending": 1, "outer_planes_before_relaxing": "Cl₂, Rb₂PtCl₂ at 1.6 Å (the cut goes through a plane of Cl₄, and leaves it partly filled, with Cl₂)", "on_the_relaxed_bare_face": "each element's outermost atom lies at a depth of 0.0 Å for Cl, 1.6 Å for Pt and 1.7 Å for Rb", "note": "The lattice lengths are the unstrained crystal's, and the bare levels the strained film's.", "hse06_gap_eV": 3.02, "r2scan_rvv10_gap_without_spin_orbit_coupling_eV": 2.03, "spin_orbit_coupling_included": true, "bare_ionisation_energy_eV": 7.99, "bare_electron_affinity_eV": 4.98}, "fit": "1 cell of Rb₂PtCl₆(110) on 3 of AlP(110), with [1-10] along [1-1-2], in 63.3 Å² and 114 atoms; the film is strained by −3.8% and −3.8% in the plane and +3.6% along its normal", "values": {"valence_offset_eV": -0.96, "conduction_offset_eV": -0.21, "work_of_separation_J_per_m2": 0.56, "shortest_distance_across_A": 2.14, "interface_dipole_eV": 0.74, "alignment": "staggered (type II), with the lower conduction edge in Rb₂PtCl₆ and the higher valence edge in AlP"}, "standard_errors": {}, "definitions": {"valence_offset_eV": "The film's valence edge less the substrate's.", "conduction_offset_eV": "The film's conduction edge less the substrate's.", "work_of_separation_J_per_m2": "The energy to part the interface into two relaxed slabs, with the film still strained.", "shortest_distance_across_A": "The shortest distance between an atom of the substrate and one of the film.", "interface_dipole_eV": "How far joining raises the film's levels against the substrate's, from where a common vacuum level puts them."}, "search": ["the learned potential PET-MAD, with D3's dispersion, relaxed 32 placings, and has a work of separation of 0.54 J/m² for this one", "AlP ends, before relaxing and in one cell of its face, in AlP, AlP at 1.9 Å", "Rb₂PtCl₆ ends, before relaxing and in one cell of its face, in Cl₂, Rb₂PtCl₂ at 1.6 Å (the cut goes through a plane of Cl₄, and leaves it partly filled, with Cl₂)"], "other_endings": [], "bonding": "shortest distance across 2.14 Å (Cl–Al, the film's atom first); contacts within 1.17 times their covalent radii and 0.7 Å of both atoms' shortest: Cl–Al 3.2 per nm² at 2.14–2.28 Å, Cl–P 1.6 per nm² at 2.14 Å, Rb–P 1.6 per nm² at 3.53 Å", "structure": {"cell_A": [[3.863, 5.464, 0.0], [-7.727, 5.464, 0.0], [0.0, 0.0, 56.0]], "symbols": "Al P Al P Al P Al P Al P Al P Al P Al P Al P Al P Al P Al P Al P Al P Al P Al P Al P Al P Al P Al P Al P Al P Al P Al P Al P Al P Al P Al P Al P Al P Cl Cl Rb Rb Pt Cl Cl Cl Cl Cl Cl Rb Rb Pt Cl Cl Cl Cl Cl Cl Rb Rb Pt Cl Cl Cl Cl Cl Cl Rb Rb Pt Cl Cl Cl Cl Cl Cl Rb Rb Pt Cl Cl Cl Cl Cl Cl Rb Rb Pt Cl Cl Cl Cl", "substrate_atoms": 60, "positions_from_the_learned_potential_A": [[-1.94, 7.79, 8.19], [-3.87, 6.69, 7.58], [-3.86, 5.47, 9.61], [-1.93, 9.56, 9.7], [-1.93, 8.18, 11.64], [-3.86, 6.81, 11.6], [-3.86, 5.46, 13.54], [-5.8, 4.1, 13.54], [-1.93, 8.2, 15.48], [-3.86, 6.83, 15.48], [-3.86, 5.46, 17.41], [-5.8, 4.1, 17.41], [-1.93, 8.2, 19.34], [-3.86, 6.83, 19.34], [-3.85, 5.45, 21.25], [-1.93, 9.56, 21.27], [-1.91, 8.24, 23.25], [-3.83, 6.83, 23.2], [-3.86, 5.04, 24.71], [-1.89, 9.37, 25.3], [-5.8, 7.79, 8.19], [-0.0, 1.22, 7.58], [-0.0, 0.0, 9.61], [1.93, 4.1, 9.7], [-5.79, 8.18, 11.64], [0.0, 1.34, 11.6], [0.0, 0.0, 13.54], [1.93, 4.1, 13.54], [1.93, 2.73, 15.48], [0.0, 1.37, 15.48], [0.0, 0.0, 17.41], [1.93, 4.1, 17.41], [1.93, 2.73, 19.34], [-0.0, 1.37, 19.34], [-3.85, 10.91, 21.25], [1.93, 4.11, 21.26], [-5.8, 8.09, 23.09], [-0.02, 1.34, 23.21], [-3.7, 10.74, 24.98], [1.88, 4.23, 24.84], [-1.94, 2.33, 8.19], [-0.0, 6.69, 7.58], [-0.0, 5.47, 9.61], [-1.93, 4.1, 9.7], [-1.93, 2.72, 11.64], [0.0, 6.81, 11.6], [-0.0, 5.46, 13.54], [-1.93, 4.1, 13.54], [-1.93, 2.73, 15.48], [0.0, 6.83, 15.48], [-0.0, 5.46, 17.41], [-1.93, 4.1, 17.41], [-1.93, 2.73, 19.34], [0.0, 6.83, 19.34], [-0.02, 5.47, 21.27], [-1.93, 4.08, 21.28], [-1.93, 2.77, 23.28], [0.01, 6.85, 23.18], [-0.19, 5.49, 25.08], [-1.92, 3.97, 25.28], [-0.34, 8.34, 48.41], [-2.32, 5.55, 48.42], [0.55, 5.61, 46.65], [-3.2, 8.27, 46.64], [-3.26, 4.21, 46.77], [-5.17, 5.56, 46.76], [-1.35, 2.86, 46.77], [-2.33, 5.52, 45.06], [-0.32, 8.35, 45.07], [1.6, 2.89, 44.83], [3.47, 5.53, 44.83], [-5.15, 5.55, 43.14], [-1.37, 2.87, 43.14], [2.54, 4.21, 43.15], [0.63, 5.55, 43.14], [-3.29, 8.33, 43.14], [3.47, 5.53, 41.47], [1.6, 2.88, 41.47], [-0.33, 8.35, 41.22], [-2.33, 5.53, 41.21], [0.62, 5.55, 39.55], [-3.29, 8.32, 39.54], [-3.26, 4.21, 39.54], [-5.16, 5.55, 39.54], [-1.36, 2.86, 39.54], [-2.33, 5.53, 37.87], [-0.33, 8.35, 37.87], [1.6, 2.88, 37.61], [3.46, 5.53, 37.61], [-5.17, 5.55, 35.94], [-1.35, 2.86, 35.94], [2.53, 4.21, 35.94], [0.64, 5.55, 35.94], [-3.3, 8.32, 35.94], [3.47, 5.53, 34.26], [1.6, 2.88, 34.26], [-0.33, 8.35, 34.01], [-2.33, 5.53, 34.01], [0.63, 5.55, 32.46], [-3.35, 8.36, 32.24], [-3.24, 4.2, 32.34], [-5.16, 5.54, 32.32], [-1.33, 2.87, 32.34], [-2.29, 5.55, 30.67], [-0.31, 8.3, 30.67], [1.45, 3.13, 29.9], [3.23, 5.73, 30.26], [-5.22, 5.51, 29.03], [-1.58, 3.09, 28.74], [2.65, 4.46, 28.47], [0.01, 6.46, 26.97], [-3.07, 8.05, 28.58], [-0.21, 0.64, 27.06], [1.92, 3.11, 26.66]], "relaxed_positions_A": [[-1.94, 7.79, 8.19], [-3.87, 6.69, 7.58], [-3.86, 5.47, 9.61], [-1.93, 9.56, 9.7], [-1.93, 8.18, 11.64], [-3.86, 6.81, 11.6], [-3.86, 5.46, 13.54], [-5.8, 4.1, 13.54], [-1.93, 8.2, 15.48], [-3.86, 6.83, 15.48], [-3.86, 5.46, 17.41], [-5.8, 4.1, 17.41], [-1.93, 8.2, 19.34], [-3.86, 6.83, 19.34], [-3.85, 5.46, 21.27], [-1.93, 9.55, 21.29], [-1.9, 8.25, 23.29], [-3.83, 6.84, 23.22], [-3.85, 5.08, 24.76], [-1.89, 9.39, 25.34], [-5.8, 7.79, 8.19], [-0.0, 1.22, 7.58], [-0.0, 0.0, 9.61], [1.93, 4.1, 9.7], [-5.79, 8.18, 11.64], [0.0, 1.34, 11.6], [0.0, 0.0, 13.54], [1.93, 4.1, 13.54], [1.93, 2.73, 15.48], [0.0, 1.37, 15.48], [0.0, 0.0, 17.41], [1.93, 4.1, 17.41], [1.93, 2.73, 19.34], [0.0, 1.37, 19.34], [-3.85, 10.93, 21.28], [1.93, 4.11, 21.26], [-5.8, 8.11, 23.11], [-0.02, 1.36, 23.23], [-3.71, 10.75, 24.99], [1.88, 4.25, 24.87], [-1.94, 2.33, 8.19], [-0.0, 6.69, 7.58], [-0.0, 5.47, 9.61], [-1.93, 4.1, 9.7], [-1.93, 2.72, 11.64], [0.0, 6.81, 11.6], [0.0, 5.46, 13.54], [-1.93, 4.1, 13.54], [-1.93, 2.73, 15.48], [0.0, 6.83, 15.48], [0.0, 5.46, 17.41], [-1.93, 4.1, 17.41], [-1.93, 2.73, 19.34], [0.0, 6.83, 19.34], [-0.02, 5.48, 21.28], [-1.93, 4.07, 21.29], [-1.93, 2.79, 23.31], [0.01, 6.86, 23.2], [-0.18, 5.51, 25.12], [-1.92, 3.98, 25.32], [-0.39, 8.29, 48.4], [-2.37, 5.49, 48.4], [0.5, 5.56, 46.64], [-3.25, 8.21, 46.62], [-3.31, 4.15, 46.75], [-5.22, 5.5, 46.74], [-1.4, 2.8, 46.75], [-2.37, 5.47, 45.05], [-0.37, 8.3, 45.05], [1.56, 2.83, 44.81], [3.42, 5.48, 44.81], [-5.2, 5.49, 43.12], [-1.41, 2.81, 43.12], [2.49, 4.15, 43.13], [0.59, 5.49, 43.12], [-3.34, 8.27, 43.12], [3.42, 5.47, 41.45], [1.56, 2.83, 41.45], [-0.38, 8.29, 41.2], [-2.38, 5.48, 41.2], [0.58, 5.5, 39.53], [-3.33, 8.27, 39.52], [-3.31, 4.15, 39.52], [-5.2, 5.5, 39.52], [-1.41, 2.8, 39.52], [-2.37, 5.47, 37.85], [-0.38, 8.29, 37.85], [1.56, 2.83, 37.59], [3.42, 5.48, 37.59], [-5.22, 5.5, 35.92], [-1.4, 2.8, 35.92], [2.49, 4.15, 35.92], [0.59, 5.5, 35.92], [-3.34, 8.27, 35.92], [3.42, 5.47, 34.24], [1.56, 2.83, 34.25], [-0.38, 8.29, 33.99], [-2.38, 5.48, 33.99], [0.59, 5.51, 32.4], [-3.41, 8.31, 32.09], [-3.28, 4.14, 32.32], [-5.2, 5.48, 32.29], [-1.36, 2.83, 32.34], [-2.36, 5.5, 30.67], [-0.34, 8.25, 30.65], [1.46, 3.1, 29.88], [3.22, 5.72, 30.26], [-5.25, 5.4, 28.96], [-1.59, 3.1, 28.72], [2.6, 4.49, 28.46], [0.02, 6.49, 27.01], [-2.97, 7.77, 28.54], [-0.22, 0.65, 27.08], [1.97, 3.1, 26.67]], "largest_force_eV_per_A": 0.051}, "notes_on_the_results": {"warnings": ["Rb₂PtCl₆'s bare levels, and so the dipole, are those of its partly filled plane, and may be far from a real surface's. So may the line-up, where the crystals hardly bond.", "The joined cell has rearranged, moving an atom of Cl in Rb₂PtCl₆ by 2.0 Å, and another search could end elsewhere.", "The crystals have begun to react or mix, and the values include that. These atoms have lost at least half of their shortest bonds to their own crystal, and are bonded to the other: 1 Cl of Rb₂PtCl₆ (from Pt to Al)."]}, "run_times": ["structure search with the learned potential PET-MAD and D3 (114 atoms): 584 s on 16 vCPUs (AMD EPYC).", "r²SCAN+rVV10 potentials and edges of a bulk crystal in our DFT code, 2 runs (2 to 9 atoms): 12 to 17 s each on 16 vCPUs (AMD EPYC, Intel Xeon).", "HSE06 band edges of a bulk crystal in our DFT code, 2 runs (2 to 9 atoms): 4 to 9 s each on 16 vCPUs (AMD EPYC).", "r²SCAN+rVV10 relaxation of a slab in our DFT code, 3 runs (54 to 114 atoms): 34 to 337 s each on 16 vCPUs (AMD EPYC, Intel Xeon).", "r²SCAN+rVV10 single point of a slab in our DFT code, 3 runs (54 to 114 atoms): 29 to 101 s each on 16 vCPUs (Intel Xeon)."]}